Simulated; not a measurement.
{"formula": "Y6RuCl10", "space_group": "P-1", "property": "Bader charges", "method": {"name": "r²SCAN+rVV10, with Bader's analysis of the density", "program": "our DFT code", "known_error": "In our tests on over 100 crystals, our DFT code's and VASP's mean charges of an element differed by 0.01 e in the median, and by about 0.3 e at most, in perchlorates, where our DFT code's match a calculation with all the electrons."}, "notes": ["Sites are numbered by element in the order of the structure's list, and are given only where an element's atoms differ by 0.05 e or more.", "A Bader charge is not an oxidation state: in a salt it's usually smaller, and in an alloy it also counts how the atoms share the space.", "Our own script averages the atoms' charges, and gives any maximum of the density on a bond between two like atoms of a non-metal or metalloid to those atoms.", "The remaining notes are on the crystal's structure and ground state.", "r²SCAN+rVV10 can choose the wrong magnetic order, or give one to a crystal that really has none."], "caution": "The crystal's structure or ground state is in some doubt; see the notes after the results.", "structure": {"cell": {"a": 7.05, "b": 8.691, "c": 8.671, "alpha": 109.95, "beta": 97.19, "gamma": 107.37}, "sites": [["Y", "2i", 0.0205, 0.6864, 0.8936], ["Y", "2i", 0.1343, 0.0496, 0.7498], ["Y", "2i", 0.3884, 0.1551, 0.2013], ["Ru", "1a", 0, 0, 0], ["Cl", "2i", 0.0956, 0.373, 0.8323], ["Cl", "2i", 0.1919, 0.7306, 0.6343], ["Cl", "2i", 0.2572, 0.0804, 0.4606], ["Cl", "2i", 0.3738, 0.4743, 0.2863], ["Cl", "2i", 0.4464, 0.8221, 0.0793]], "relaxed_in": "r²SCAN+rVV10", "starting_structure": "a guess, made by putting other elements into another crystal's structure, and relaxing or resizing it with learned potentials"}, "values": {"mean_charges_e": {"Y": 1.82, "Ru": -2.87, "Cl": -0.8}, "charges_of_unlike_sites_e": {"Y1": 1.81, "Y2": 1.77, "Y3": 1.86, "Cl1": -0.81, "Cl2": -0.8, "Cl3": -0.8, "Cl4": -0.77, "Cl5": -0.84}, "mean_basin_volumes_Å3": {"Y": 15.9, "Ru": 34.5, "Cl": 32.6}}, "ground_state": {"method": "r²SCAN+rVV10", "program": "our DFT code", "energy_above_hull_meV_per_atom": 23, "magnetic_order": "antiferromagnetic"}, "notes_on_the_results": {"notes": ["The remaining notes are on the crystal's structure and ground state.", "In r²SCAN+rVV10, a gap as narrow as this crystal's is often half the real one, or less."]}, "run_times": {"this_property": ["Our DFT code, r²SCAN+rVV10 single point with Bader charges (34 atoms, 60 k-points, spin-polarised): 5.7 min on 16 vCPUs (Intel Xeon)."]}}